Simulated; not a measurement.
{"property": "ideal tensile strength", "host": "V2AlC", "host_structure": "MAX-phase", "load": "tension along [1 0 -1 0]", "series": ["Ideal strengths of MAX-phase V2AlC", "The ideal strength of MAX-phase crystals in tension along [1 0 -1 0]"], "definition": "The crystal is stretched along [1 0 -1 0], which is z, with its atoms and the other five stresses relaxed. The x axis is along [-1 2 -1 0]. The ideal strength is the first peak of the true stress against the engineering strain, along a path that keeps the cell's periodicity and the symmetry that the load leaves. It is an upper bound for a crystal with no defects, and real ones usually fail far below it.", "method": "r²SCAN, PBEsol and RPBE each relaxed the crystal and followed its own path, in VASP 6.6.1 (a patched build), in a cell of 8 atoms with 1,500 k-points and Methfessel–Paxton smearing of 0.2 eV. All values are from plane waves to 600 eV and the PAW datasets V_sv_GW, Al and C_GW_new. Stresses were corrected for the basis's Pulay stress. An optimiser of ours relaxed whatever the load's symmetry leaves free, until what was left should change the stress by about 1% or 0.02 GPa, though a point, even the peak, can be some 6% high where the crystal is about to give way. The highest point was then nudged, within that symmetry, and relaxed again more tightly. A fall of under 2% or 0.12 GPa isn't counted as a peak. The peak is the highest calculated point, so its strain can be off by half a step, and its stress can be about 2% low. The runs had no spin, and at the highest stress a start from parallel moments found no lower state. r²SCAN's path was tested near its highest stress, and further back if it was unstable there. The test took the phonons by finite displacements (Phonopy), at the 4 wavevectors of a supercell of 32 atoms with 128 k-points, and long waves in every direction from the elastic constants under that stress. It misses instabilities at other wavevectors, and any that has healed by that strain. Wavevectors are in the conventional cell's reciprocal vectors. There is no spin–orbit coupling, zero-point motion or temperature.", "known_errors": "On the cases calculated so far, the main method missed its check against published measurements, most of them taken from abstracts or at second hand: the limit in tension should be at least the strength of the best whiskers, nanowires and sheets, and was 2.4 times that at the median of 31 axes. But it was over 10% below in 5, mostly fcc metals along [1 1 0], whose measurements are themselves doubtful. Over all, the order was right in 84% of the pairs whose measurements differ by over 30%. In a sample of cases, a finer k-mesh with less smearing moved most peaks by under 1%, but several metals' by up to 7%. Where a curve pauses, the mesh can also decide whether that pause counts as the first peak, and so change the value severalfold. Single points in a second code, our DFT code, on the same structures gave most peak stresses within 2%, and all over 1 GPa within 6%. A metal's first slope is less certain than its peak. ", "peak_stress_GPa": {"r2SCAN": 31.6, "PBEsol": 32.2, "RPBE": 27.9}, "agreement": "The methods span 4.3 GPa, or 14% of their mean size.", "strain_at_the_peak_percent": {"r2SCAN": 27.5, "PBEsol": 25.0, "RPBE": 25.0}, "how_the_path_ends": {"r2SCAN, PBEsol and RPBE": "The stress passes through a smooth peak."}, "earlier_instability": "In r²SCAN no tested phonon or long wave is clearly unstable at a strain of 22.5%, where the stress is 99% of its highest.", "peak_stress_over_modulus_under_this_load_r2SCAN": 0.102, "unstrained_crystal": {"space_group": "P6_3/mmc (194)", "conventional_cell_to_which_the_indices_refer": {"r2SCAN": {"a_ang": 2.885, "c_ang": 13.115, "gamma": 120.0}, "PBEsol": {"a_ang": 2.879, "c_ang": 13.03, "gamma": 120.0}, "RPBE": {"a_ang": 2.922, "c_ang": 13.225, "gamma": 120.0}}, "modulus_under_this_load_from_the_elastic_constants_r2SCAN_GPa": 311, "the_same_from_a_parabola_through_the_path's_first_three_points_r2SCAN_GPa": 312, "structure_r2SCAN": {"cell_ang": [[-1.442, 0.0, 2.498], [2.885, 0.0, 0.0], [0.0, 13.115, 0.0]], "atoms_ang": ["V 1.442 7.682 0.833", "V 0.000 1.125 1.665", "V 0.000 5.433 1.665", "V 1.442 11.990 0.833", "Al 1.442 3.279 0.833", "Al 0.000 9.836 1.665", "C 0.000 0.000 0.000", "C 0.000 6.557 0.000"]}}, "path_r2SCAN": {"columns": ["strain_percent", "stress_GPa", "energy_meV_per_atom", "volume_change_percent", "strain_along_x_percent", "strain_along_y_percent", "the_V–C_bond_that_stretches_most_ang"], "rows": ["0.0 | 0.0 | 0.0 | 0.0 | 0.0 | 0.0 | 2.01", "1.0 | 3.06 | 1.1 | 0.6 | -0.2 | -0.3 | 2.019", "2.5 | 7.42 | 6.9 | 1.4 | -0.4 | -0.7 | 2.033", "5.0 | 13.9 | 26.4 | 2.9 | -0.7 | -1.3 | 2.06", "7.5 | 19.4 | 56.4 | 4.3 | -1.0 | -2.0 | 2.093", "10.0 | 23.5 | 94.6 | 5.7 | -1.1 | -2.8 | 2.129", "12.5 | 26.3 | 138.5 | 7.0 | -1.2 | -3.7 | 2.172", "15.0 | 27.9 | 186.0 | 8.2 | -1.3 | -4.6 | 2.221", "17.5 | 29.5 | 235.6 | 9.6 | -1.5 | -5.3 | 2.268", "20.0 | 30.3 | 286.8 | 11.0 | -1.6 | -6.0 | 2.319", "22.5 | 31.2 | 339.1 | 12.3 | -1.8 | -6.7 | 2.361", "25.0 | 31.5 | 391.8 | 13.4 | -1.9 | -7.4 | 2.408", "27.5 | 31.6 | 444.5 | 14.6 | -2.0 | -8.3 | 2.454", "30.0 | 31.4 | 496.4 | 15.7 | -2.0 | -9.1 | 2.498", "32.5 | 30.7 | 546.9 | 16.5 | -2.1 | -10.2 | 2.542"]}, "tests_of_stability_r2SCAN": {"columns": ["strain_percent", "lowest_phonon", "stiffness_of_the_softest_long_wave_GPa"], "rows": ["22.5 | 1.55 THz at q = (0.5, 0, 0) | 13.6"]}, "path_PBEsol_strain_percent_and_stress_GPa": "0.0 0.01; 1.0 3.14; 2.5 7.58; 5.0 14.2; 7.5 19.6; 10.0 24.0; 12.5 27.2; 15.0 29.3; 17.5 30.5; 20.0 31.3; 22.5 32.0; 25.0 32.2; 27.5 32.2; 30.0 31.8; 32.5 31.0", "path_RPBE_strain_percent_and_stress_GPa": "0.0 0.0; 1.0 2.82; 2.5 6.82; 5.0 12.7; 7.5 17.6; 10.0 21.3; 12.5 23.9; 15.0 25.5; 17.5 26.5; 20.0 27.1; 22.5 27.6; 25.0 27.9; 27.5 27.9; 30.0 27.6; 32.5 27.2", "at_the_highest_stress_r2SCAN": {"space_group": "Cmcm (63)", "stresses_xx_yy_zz_yz_xz_xy_GPa_tension_positive": [0.03, -0.01, 31.6, 0.0, 0.0, 0.0], "bonds_in_the_cell_with_their_lengths_unstrained_and_here_ang": ["4 V–C: 2.01 to 2.45", "4 Al–Al: 2.88 to 3.48", "4 V–Al: 2.72 to 2.80", "8 V–Al: 2.72 to 2.74", "8 V–C: 2.01 to 1.98", "2 Al–Al: 2.88 to 2.83"], "structure": {"cell_ang": [[-1.414, 0.0, 3.185], [2.827, 0.0, 0.0], [0.0, 12.028, 0.0]], "atoms_ang": ["V 1.414 7.019 0.946", "V 0.000 1.005 2.239", "V 0.000 5.009 2.239", "V 1.414 11.023 0.946", "Al 1.414 3.007 1.014", "Al 0.000 9.021 2.171", "C 0.000 0.000 0.000", "C 0.000 6.014 0.000"]}}, "run_times": ["r²SCAN relaxation of the crystal, in VASP (8 atoms): 649 s on 32 vCPUs (AMD EPYC).", "r²SCAN relaxations along the path, in VASP, 3 runs (8 atoms): 1,200 to 1,262 s each on 32 vCPUs (AMD EPYC, Intel Xeon).", "r²SCAN single point at the peak, and a trial of moments, in VASP (8 atoms): 762 s on 32 vCPUs (AMD EPYC).", "r²SCAN phonons and stiffness of the unstrained crystal, in VASP (32 atoms): 9,220 s on 32 vCPUs (AMD EPYC).", "r²SCAN phonons and stiffness of the strained crystal, in VASP (32 atoms): 14,077 s on 32 vCPUs (Intel Xeon).", "PBEsol relaxation of the crystal, in VASP (8 atoms): 144 s on 32 vCPUs (AMD EPYC).", "PBEsol relaxations along the path, in VASP (8 atoms): 1,290 s on 32 vCPUs (Intel Xeon).", "RPBE relaxation of the crystal, in VASP (8 atoms): 146 s on 32 vCPUs (AMD EPYC).", "RPBE relaxations along the path, in VASP (8 atoms): 1,263 s on 32 vCPUs (AMD EPYC)."]}